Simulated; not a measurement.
{"material": "Cmcm BaPd(010) on P-3m1 CaMg₂Bi₂(10-11)", "family": "metals on semiconductors and insulators", "design": {"substrate": "CaMg2Bi2", "film": "BaPd", "fit": 1}, "method": "One abrupt interface between two stoichiometric slabs in vacuum, at 0 K, with the film strained to the substrate. Indices are on the axes of each space group's standard setting. Each crystal was relaxed beforehand in r²SCAN+rVV10 in VASP. The learned potential PET-MAD ranked its faces and endings, and with D3 chose the arrangement, and but for magnetic metals and some other magnets set the film's thinning and inner displacements and each slab's far face, which DFT holds as they are. r²SCAN+rVV10 in our DFT code (PAW, 480 eV, dipole correction) relaxed up to 6 Å on each side of the interface, and the same atoms of each slab alone, for up to three pairs of endings. The values are those of the pair with the highest work of separation less the cost of its two cuts, which is the potential's less what the bare slabs gain in DFT. Band edges are those of the unstrained bulk crystals in HSE06, plus any spin–orbit shift, lined up by the atoms' potentials in each slab's middle, and followed to the interface along any field there. The spin–orbit shifts of CaMg₂Bi₂ are HSE06's own, on that build. They're how far the whole zone's edges move, against the mean potential, when the coupling is turned on.", "check_against_measurements": {"summary": "The barriers were compared with published measurements on 249 pairs, whatever face was measured and with a pair's two barriers related by its measured gap, and were 0.45 eV off for electrons and 0.53 for holes (root mean square), with the largest misses on wide gaps. Their differences between two substrates under one metal beat predicting none, though for electrons only narrowly without the gaps of over 5 eV, but those between two metals on one substrate didn't: they were 0.44 eV off against 0.38, though 70% of those measured at 0.2 eV or more had the right sign. The works were compared with those of 62 pairs, mostly from liquid drops on ceramics or glass and then raised by 28% (the median by which the solid metals' calculated surface energies exceed their liquids' measured surface tensions), and were 0.76 J/m² too high on average, most of all on nitrides, SiC and diamond, and their differences were worse than predicting none (1.04 against 0.54 J/m²). The dipole is unchecked. Where two metals' barriers were calculated to differ by 0.65 eV or more, the measured difference was typically a third of that, so a ranking of metals is the calculation's, and may not hold in real contacts. The 25 electron barriers that were calculated at 0.6 eV or less, with 1.5 eV or more for holes, were 0.5 eV too low on average. About a fifth of the library was added after this comparison: most of its magnets, ordered alloys and semimetals, every crystal of over 24 atoms, and those with Pr, Nd or a noble gas. Eleven electron barriers with those metals, seven of them Cr's, were then 0.77 eV off, or 0.43 without Cr on BN, which was 2.2 eV too low. Three more were stopped unfinished.", "properties": {"electron barrier": {"bar": "missed, with an error in a change of substrate of 0.63 eV, against a bar of 0.40 and 1.31 for predicting no change", "least_change_taken_as_resolved": "0.65 eV"}, "hole barrier": {"bar": "missed, with an error in a change of substrate of 0.80 eV, against a bar of 0.40 and 1.71 for predicting no change", "least_change_taken_as_resolved": "0.8 eV"}}, "failed": {"a barrier's change between two metals on one substrate": "an error of 0.44 eV, against a bar of 0.40 and 0.38 for predicting no change", "work of separation": "an error in a change of 1.04 J/m², against a bar of 0.45 and 0.54 for predicting no change"}}, "known_limit": "Against measurements of liquid metals on crystals with a gap, this method's works of separation did worse than predicting no change. They are those of ideal, clean faces, and can be many times the measured ones, above all on diamond, SiC and nitrides.", "warnings": ["Nothing tests how far the two crystals would react in time, or whether this interface could be grown. Other faces, endings or oxygen contents can give very different values."], "caution": "Some of these results are doubtful; see the notes after them.", "substrate": {"formula": "CaMg2Bi2", "space_group": "P-3m1", "lattice_lengths_A": [4.734, 4.734, 7.651], "face": "(10-11)", "cells_in_the_ending": 1, "outer_planes_before_relaxing": "Mg, Bi at 0.7 Å, Ca at 1.1 Å, Bi at 1.4 Å", "on_the_relaxed_bare_face": "each element's outermost atom lies at a depth of 0.0 Å for Mg, 0.3 Å for Bi and 0.9 Å for Ca", "hse06_gap_eV": 0.5, "r2scan_rvv10_gap_without_spin_orbit_coupling_eV": 1.05, "spin_orbit_coupling_included": true, "bare_ionisation_energy_eV": 3.23, "bare_electron_affinity_eV": 2.73}, "film": {"formula": "BaPd", "space_group": "Cmcm", "lattice_lengths_A": [4.395, 11.812, 4.611], "face": "(010)", "cells_in_the_ending": 1, "outer_planes_before_relaxing": "Ba, Pd at 0.8 Å, Pd at 2.5 Å", "on_the_relaxed_bare_face": "each element's outermost atom lies at a depth of 0.0 Å for Ba and 1.0 Å for Pd", "note": "The lattice lengths are the unstrained crystal's, and the bare levels the strained film's.", "bare_work_function_eV": 2.15}, "fit": "4 cells of BaPd(010) on 2 of CaMg₂Bi₂(10-11), with [001] along [1-210], in 82.2 Å² and 102 atoms; the film is strained by +2.7% and −1.2% in the plane and −1.0% along its normal", "values": {"electron_barrier_eV": 0.52, "hole_barrier_eV": -0.02, "work_of_separation_J_per_m2": 0.79, "shortest_distance_across_A": 2.7, "interface_dipole_eV": -1.09}, "standard_errors": {}, "definitions": {"electron_barrier_eV": "The substrate's conduction edge less the Fermi level.", "hole_barrier_eV": "The Fermi level less the substrate's valence edge.", "work_of_separation_J_per_m2": "The energy to part the interface into two relaxed slabs, with the film still strained.", "shortest_distance_across_A": "The shortest distance between an atom of the substrate and one of the film.", "interface_dipole_eV": "How far joining raises the film's levels against the substrate's, from where a common vacuum level puts them."}, "search": ["the learned potential PET-MAD, with D3's dispersion, relaxed 32 placings, and has a work of separation of 0.87 J/m² for this one", "CaMg₂Bi₂ ends, before relaxing and in one cell of its face, in Mg, Bi at 0.7 Å, Ca at 1.1 Å, Bi at 1.4 Å", "BaPd ends, before relaxing and in one cell of its face, in Ba, Pd at 0.8 Å, Pd at 2.5 Å"], "other_endings": [], "bonding": "shortest distance across 2.70 Å (Pd–Mg, the film's atom first); contacts within 1.17 times their covalent radii and 0.7 Å of both atoms' shortest: Pd–Mg 2.4 per nm² at 2.70 Å, Ba–Bi 4.9 per nm² at 3.42–3.68 Å", "structure": {"cell_A": [[4.734, 0.0, 0.0], [0.0, 17.36, 0.0], [0.0, 0.0, 48.0]], "symbols": "Mg Bi Ca Bi Mg Mg Bi Ca Bi Mg Mg Bi Ca Bi Mg Mg Bi Ca Bi Mg Mg Bi Ca Bi Mg Mg Bi Ca Bi Mg Mg Bi Ca Bi Mg Mg Bi Ca Bi Mg Mg Bi Ca Bi Mg Mg Bi Ca Bi Mg Mg Bi Ca Bi Mg Mg Bi Ca Bi Mg Mg Bi Ca Bi Mg Mg Bi Ca Bi Mg Ba Pd Pd Ba Ba Pd Pd Ba Ba Pd Pd Ba Ba Pd Pd Ba Ba Pd Pd Ba Ba Pd Pd Ba Ba Pd Pd Ba Ba Pd Pd Ba", "substrate_atoms": 70, "positions_from_the_learned_potential_A": [[4.73, 2.02, 6.58], [2.36, 3.54, 6.89], [4.73, 5.81, 7.45], [2.36, 8.03, 7.52], [2.36, 0.82, 8.4], [2.37, 3.85, 9.81], [4.73, 5.39, 10.63], [2.37, 7.7, 10.87], [2.37, 1.27, 11.28], [0.0, 2.79, 12.01], [4.73, 5.82, 13.49], [2.37, 7.34, 14.23], [2.37, 0.93, 14.56], [4.73, 3.21, 14.89], [2.37, 4.73, 15.63], [2.37, 7.76, 17.11], [2.37, 0.6, 17.84], [0.0, 2.87, 18.17], [2.37, 5.14, 18.51], [0.0, 6.67, 19.24], [2.37, 1.01, 20.72], [0.0, 2.53, 21.46], [2.37, 4.81, 21.79], [4.73, 7.08, 22.12], [2.37, 8.6, 22.86], [4.73, 2.95, 24.33], [2.37, 4.47, 25.07], [0.01, 6.69, 25.46], [4.69, 0.3, 25.7], [2.31, 1.85, 26.39], [2.27, 4.86, 27.98], [4.69, 6.28, 29.04], [4.56, 17.28, 28.82], [2.05, 2.19, 29.25], [4.29, 3.58, 30.36], [2.36, 10.7, 6.58], [4.73, 12.22, 6.89], [2.36, 14.49, 7.45], [4.73, 16.71, 7.52], [4.73, 9.5, 8.4], [0.0, 12.53, 9.81], [2.37, 14.07, 10.63], [0.0, 16.38, 10.87], [4.73, 9.95, 11.28], [2.37, 11.47, 12.01], [2.37, 14.5, 13.49], [0.0, 16.02, 14.23], [0.0, 9.61, 14.56], [2.37, 11.89, 14.89], [0.0, 13.41, 15.63], [4.73, 16.44, 17.11], [0.0, 9.28, 17.84], [2.37, 11.55, 18.17], [4.73, 13.82, 18.51], [2.37, 15.35, 19.24], [4.73, 9.69, 20.72], [2.37, 11.21, 21.46], [-0.0, 13.49, 21.79], [2.37, 15.76, 22.12], [0.0, 17.28, 22.86], [2.37, 11.63, 24.33], [0.0, 13.15, 25.07], [2.36, 15.37, 25.46], [2.41, 8.98, 25.7], [0.05, 10.53, 26.39], [0.11, 13.54, 27.98], [2.43, 14.96, 29.04], [2.56, 8.6, 28.82], [0.33, 10.87, 29.24], [2.82, 12.26, 30.36], [3.55, 16.58, 41.42], [1.19, 14.4, 40.42], [3.55, 14.41, 38.97], [1.18, 16.57, 38.13], [3.42, 14.35, 35.6], [1.19, 16.52, 34.89], [3.56, 16.6, 33.51], [1.5, 1.34, 32.49], [3.55, 3.56, 41.42], [1.19, 1.38, 40.42], [3.55, 1.39, 38.97], [1.18, 3.55, 38.13], [3.68, 1.44, 35.64], [1.44, 3.58, 34.75], [3.89, 3.58, 33.07], [1.6, 5.78, 32.2], [3.55, 7.9, 41.42], [1.19, 5.72, 40.42], [3.55, 5.73, 38.97], [1.18, 7.89, 38.13], [3.68, 5.67, 35.59], [1.16, 7.84, 34.88], [3.52, 7.92, 33.49], [0.85, 10.03, 32.49], [3.55, 12.24, 41.42], [1.19, 10.06, 40.42], [3.55, 10.07, 38.97], [1.18, 12.23, 38.13], [3.41, 10.11, 35.63], [0.91, 12.26, 34.76], [3.18, 12.27, 33.08], [0.77, 14.47, 32.21]], "relaxed_positions_A": [[4.73, 2.02, 6.58], [2.36, 3.54, 6.89], [4.73, 5.81, 7.45], [2.36, 8.03, 7.52], [2.36, 0.82, 8.4], [2.37, 3.85, 9.81], [4.73, 5.39, 10.63], [2.37, 7.7, 10.87], [2.37, 1.27, 11.28], [0.0, 2.79, 12.01], [4.73, 5.82, 13.49], [2.37, 7.34, 14.23], [2.37, 0.93, 14.56], [4.73, 3.21, 14.89], [2.37, 4.73, 15.63], [2.37, 7.76, 17.11], [2.37, 0.6, 17.84], [0.0, 2.87, 18.17], [2.37, 5.14, 18.51], [0.0, 6.67, 19.24], [2.37, 1.01, 20.72], [0.0, 2.53, 21.46], [2.37, 4.81, 21.79], [4.73, 7.08, 22.12], [2.37, 8.6, 22.86], [4.73, 2.95, 24.33], [2.37, 4.47, 25.07], [0.0, 6.69, 25.5], [4.69, 0.3, 25.69], [2.31, 1.85, 26.41], [2.27, 4.85, 28.0], [4.68, 6.29, 29.0], [4.56, 17.3, 28.82], [2.06, 2.19, 29.25], [4.26, 3.6, 30.43], [2.36, 10.7, 6.58], [4.73, 12.22, 6.89], [2.36, 14.49, 7.45], [4.73, 16.71, 7.52], [4.73, 9.5, 8.4], [0.0, 12.53, 9.81], [2.37, 14.07, 10.63], [0.0, 16.38, 10.87], [4.73, 9.95, 11.28], [2.37, 11.47, 12.01], [2.37, 14.5, 13.49], [0.0, 16.02, 14.23], [0.0, 9.61, 14.56], [2.37, 11.89, 14.89], [0.0, 13.41, 15.63], [4.73, 16.44, 17.11], [0.0, 9.28, 17.84], [2.37, 11.55, 18.17], [4.73, 13.82, 18.51], [2.37, 15.35, 19.24], [4.73, 9.69, 20.72], [2.37, 11.21, 21.46], [0.0, 13.49, 21.79], [2.37, 15.76, 22.12], [0.0, 17.28, 22.86], [2.37, 11.63, 24.33], [0.0, 13.15, 25.07], [2.36, 15.37, 25.5], [2.41, 8.98, 25.69], [0.05, 10.53, 26.41], [0.1, 13.53, 28.0], [2.42, 14.97, 29.0], [2.54, 8.62, 28.83], [0.31, 10.87, 29.25], [2.84, 12.28, 30.43], [3.56, 16.58, 41.51], [1.19, 14.41, 40.52], [3.55, 14.42, 39.07], [1.18, 16.58, 38.23], [3.42, 14.38, 35.67], [1.2, 16.55, 34.95], [3.58, 16.62, 33.53], [1.53, 1.36, 32.53], [3.56, 3.56, 41.51], [1.19, 1.39, 40.52], [3.55, 1.4, 39.07], [1.18, 3.56, 38.23], [3.68, 1.44, 35.71], [1.44, 3.61, 34.78], [3.92, 3.63, 33.11], [1.6, 5.82, 32.25], [3.56, 7.9, 41.51], [1.19, 5.73, 40.52], [3.55, 5.74, 39.07], [1.18, 7.9, 38.23], [3.67, 5.7, 35.66], [1.15, 7.87, 34.94], [3.51, 7.94, 33.53], [0.83, 10.04, 32.53], [3.56, 12.24, 41.51], [1.19, 10.07, 40.52], [3.55, 10.08, 39.07], [1.18, 12.24, 38.23], [3.41, 10.12, 35.71], [0.92, 12.29, 34.78], [3.17, 12.32, 33.11], [0.76, 14.5, 32.25]], "largest_force_eV_per_A": 0.016}, "notes_on_the_results": {"warnings": ["A negative barrier's size isn't reliable, since the edges were corrected after the charge had settled, and the k-mesh misses the band's extremum. It means that there is little or no barrier, and that the other is about the gap.", "The comparison with measurements had no search of the whole zone, and took every spin–orbit shift from r²SCAN, so it doesn't test how the edges of CaMg₂Bi₂ are found here."]}, "run_times": ["structure search with the learned potential PET-MAD and D3 (102 atoms): 85 s on 16 vCPUs (Intel Xeon).", "r²SCAN+rVV10 potentials and edges of a bulk crystal in our DFT code (5 atoms): 5 s on 16 vCPUs (AMD EPYC).", "HSE06 band edges of a bulk crystal in our DFT code (5 atoms): 15 s on 16 vCPUs (AMD EPYC).", "r²SCAN+rVV10 relaxation of a slab in our DFT code, 2 runs (32 to 102 atoms): 72 to 3,597 s each on 16 vCPUs (Intel Xeon).", "r²SCAN+rVV10 single point of a slab in our DFT code, 2 runs (32 to 102 atoms): 173 to 2,146 s each on 16 vCPUs (Intel Xeon).", "r²SCAN+rVV10 relaxation of a slab in our DFT code (70 atoms): 102 s on 16 vCPUs (Intel Xeon).", "r²SCAN+rVV10 single point of a slab in our DFT code (70 atoms): 759 s on 16 vCPUs (Intel Xeon).", "HSE06 band edges of CaMg₂Bi₂, at listed points and over the zone, in our DFT code (5 atoms): 13 s on 16 vCPUs (AMD EPYC).", "HSE06 band edges of CaMg₂Bi₂ over the zone, without and with spin–orbit coupling, each started from r²SCAN, in our DFT code (5 atoms): 109 s on 16 vCPUs (Intel Xeon)."]}